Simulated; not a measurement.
{"series": "Wet etching by OH⁻, with 6 further water molecules: M(OH)₃–OM(OH)₃", "what_changes": "the element M", "about": "These values are gathered from the members' own records, and the series may have further members that aren't given here. A pair of members is compared in the methods that have both. The methods disagree on it if two put it in opposite orders, each by more than any stated margin, and it's otherwise too close to tell if one is within that margin. Signs are counted likewise. A percentage is null where the mean size is within the margin. Agreement between methods doesn't show that they're right.", "quantities": [{"quantity": "the free-energy barrier at 25 °C, in kJ/mol, as the largest rise from the separate reactants, their complex or an intermediate", "methods_and_checks": ["Each cluster is a free molecule, whose name gives the bond that breaks after a dash, or as atoms 1 and 2 of its SMILES, and one step's rate isn't a film's etch rate. The functionals' values are def2-TZVPD single points by PySCF 2.15.1, in SMD water unless another continuum is named, on B3LYP-D4's structures, which a learned potential proposed, and with B3LYP-D4's vibrations. Any CCSD(T) is Psi4 1.11's DLPNO, with MP2's correction to the basis limit and ωB97M-V's solvation. The separate reactants are the cluster alone, and the etchant with its waters, each at 1 mol/L but for water, which is pure. Every method's barrier is along the path whose top is the lowest found by ωB97M-V, though it may start from a minimum beside that path, and every method's highest free energy is on that same path, which needn't be the lowest by the other methods. These calculations missed their check against measurements. ωB97M-V's barriers are 13 kJ/mol (17%) off on average for molecules in water, and order 49 of 53 clearly different pairs rightly, but its differences are about as far off as the measured ones are large. Against films' etch rates it's 27 kJ/mol (30%) off for Si, Ge and their compounds, and 44 (54%) too low for metals' oxides. It orders only 24 of 35 clear pairs of films rightly, and wrongly makes nitride faster than silica in dilute HF, and Ge slower than Si in H₂O₂.", "Water's own path also runs in such a bath, so a barrier above water's doesn't mean that this etchant slows the step.", {"for": ["Sn(OH)₃–OSn(OH)₃", "Ti(OH)₃–OTi(OH)₃", "Zr(OH)₃–OZr(OH)₃", "Hf(OH)₃–OHf(OH)₃"], "about": "A metal starts with at most four neighbours here, fewer than it has in many solids, and so may react far more easily than its film. Its levels include its uptake of water, which is taken to be fast, so they aren't like for like with a nonmetal's. It can take up only the case's own few waters, which it shares with any second metal, so it may still have too few."}], "members": [{"member": "Si(OH)₃–OSi(OH)₃", "note": "Associative.", "ωB97M-V": 58.3, "PBE0-D3(BJ)": 65.8, "r²SCAN-D4": 63.1, "LC-ωPBE-D3(BJ)": 61.1, "ωB97M-V in C-PCM": 60.3}, {"member": "Ge(OH)₃–OGe(OH)₃", "note": "Associative.", "ωB97M-V": 23.2, "PBE0-D3(BJ)": 17.4, "r²SCAN-D4": 23.0, "LC-ωPBE-D3(BJ)": 19.3, "ωB97M-V in C-PCM": 21.6}, {"member": "Sn(OH)₃–OSn(OH)₃", "note": "Hydrolysis.", "ωB97M-V": 36.7, "PBE0-D3(BJ)": 28.7, "r²SCAN-D4": 35.7, "LC-ωPBE-D3(BJ)": 32.7, "ωB97M-V in C-PCM": 37.5}, {"member": "Ti(OH)₃–OTi(OH)₃", "note": "Hydrolysis.", "ωB97M-V": 36.6, "PBE0-D3(BJ)": 44.0, "r²SCAN-D4": 38.4, "LC-ωPBE-D3(BJ)": 38.6, "ωB97M-V in C-PCM": 35.7}, {"member": "Zr(OH)₃–OZr(OH)₃", "note": "Hydrolysis. Its record lists a doubt.", "ωB97M-V": 47.9, "PBE0-D3(BJ)": 37.3, "r²SCAN-D4": 41.5, "LC-ωPBE-D3(BJ)": 44.3, "ωB97M-V in C-PCM": 52.6}, {"member": "Hf(OH)₃–OHf(OH)₃", "note": "Hydrolysis.", "ωB97M-V": 50.9, "PBE0-D3(BJ)": 50.2, "r²SCAN-D4": 46.4, "LC-ωPBE-D3(BJ)": 53.3, "ωB97M-V in C-PCM": 42.0}], "agreement": {"margin": 4.0, "all methods": {"on_each_member's_sign": {"agree": 6, "disagree": 0}, "on_each_pair's_order": {"agree": 12, "disagree": 2, "too_close_to_tell": 1}}, "PBE0-D3(BJ) against ωB97M-V": {"on_each_member's_sign": {"agree": 6, "disagree": 0}, "on_each_pair's_order": {"agree": 12, "disagree": 1, "too_close_to_tell": 2}, "mean_difference": -1.7, "mean_absolute_difference_as_percent_of_the_mean_size": 15.8, "mean_absolute_difference_in_changes_between_members_as_percent_of_their_mean_size": 61.8}, "r²SCAN-D4 against ωB97M-V": {"on_each_member's_sign": {"agree": 6, "disagree": 0}, "on_each_pair's_order": {"agree": 12, "disagree": 0, "too_close_to_tell": 3}, "mean_difference": -0.917, "mean_absolute_difference_as_percent_of_the_mean_size": 7.4, "mean_absolute_difference_in_changes_between_members_as_percent_of_their_mean_size": 33.0}, "LC-ωPBE-D3(BJ) against ωB97M-V": {"on_each_member's_sign": {"agree": 6, "disagree": 0}, "on_each_pair's_order": {"agree": 13, "disagree": 0, "too_close_to_tell": 2}, "mean_difference": -0.717, "mean_absolute_difference_as_percent_of_the_mean_size": 7.4, "mean_absolute_difference_in_changes_between_members_as_percent_of_their_mean_size": 25.5}, "ωB97M-V in C-PCM against ωB97M-V": {"on_each_member's_sign": {"agree": 6, "disagree": 0}, "on_each_pair's_order": {"agree": 13, "disagree": 0, "too_close_to_tell": 2}, "mean_difference": -0.65, "mean_absolute_difference_as_percent_of_the_mean_size": 7.5, "mean_absolute_difference_in_changes_between_members_as_percent_of_their_mean_size": 35.1}}}, {"quantity": "the path's highest free energy above the separate reactants at 25 °C, in kJ/mol", "methods_and_checks": ["Each cluster is a free molecule, whose name gives the bond that breaks after a dash, or as atoms 1 and 2 of its SMILES, and one step's rate isn't a film's etch rate. The functionals' values are def2-TZVPD single points by PySCF 2.15.1, in SMD water unless another continuum is named, on B3LYP-D4's structures, which a learned potential proposed, and with B3LYP-D4's vibrations. Any CCSD(T) is Psi4 1.11's DLPNO, with MP2's correction to the basis limit and ωB97M-V's solvation. The separate reactants are the cluster alone, and the etchant with its waters, each at 1 mol/L but for water, which is pure. Every method's barrier is along the path whose top is the lowest found by ωB97M-V, though it may start from a minimum beside that path, and every method's highest free energy is on that same path, which needn't be the lowest by the other methods. These calculations missed their check against measurements. ωB97M-V's barriers are 13 kJ/mol (17%) off on average for molecules in water, and order 49 of 53 clearly different pairs rightly, but its differences are about as far off as the measured ones are large. Against films' etch rates it's 27 kJ/mol (30%) off for Si, Ge and their compounds, and 44 (54%) too low for metals' oxides. It orders only 24 of 35 clear pairs of films rightly, and wrongly makes nitride faster than silica in dilute HF, and Ge slower than Si in H₂O₂.", "Water's own path also runs in such a bath, so a barrier above water's doesn't mean that this etchant slows the step.", {"for": ["Sn(OH)₃–OSn(OH)₃", "Ti(OH)₃–OTi(OH)₃", "Zr(OH)₃–OZr(OH)₃", "Hf(OH)₃–OHf(OH)₃"], "about": "A metal starts with at most four neighbours here, fewer than it has in many solids, and so may react far more easily than its film. Its levels include its uptake of water, which is taken to be fast, so they aren't like for like with a nonmetal's. It can take up only the case's own few waters, which it shares with any second metal, so it may still have too few."}], "members": [{"member": "Si(OH)₃–OSi(OH)₃", "ωB97M-V": 26.9, "PBE0-D3(BJ)": 27.7, "r²SCAN-D4": 22.2, "LC-ωPBE-D3(BJ)": 34.6, "ωB97M-V in C-PCM": 25.2}, {"member": "Ge(OH)₃–OGe(OH)₃", "ωB97M-V": -1.4, "PBE0-D3(BJ)": -4.5, "r²SCAN-D4": -11.0, "LC-ωPBE-D3(BJ)": 7.3, "ωB97M-V in C-PCM": -16.4}, {"member": "Sn(OH)₃–OSn(OH)₃", "ωB97M-V": -122.8, "PBE0-D3(BJ)": -104.0, "r²SCAN-D4": -132.9, "LC-ωPBE-D3(BJ)": -114.4, "ωB97M-V in C-PCM": -142.2}, {"member": "Ti(OH)₃–OTi(OH)₃", "ωB97M-V": -3.2, "PBE0-D3(BJ)": -4.8, "r²SCAN-D4": -8.3, "LC-ωPBE-D3(BJ)": 0.0, "ωB97M-V in C-PCM": -15.6}, {"member": "Zr(OH)₃–OZr(OH)₃", "ωB97M-V": -78.8, "PBE0-D3(BJ)": -54.4, "r²SCAN-D4": -75.3, "LC-ωPBE-D3(BJ)": -71.8, "ωB97M-V in C-PCM": -133.3}, {"member": "Hf(OH)₃–OHf(OH)₃", "ωB97M-V": -106.1, "PBE0-D3(BJ)": -70.1, "r²SCAN-D4": -96.4, "LC-ωPBE-D3(BJ)": -94.7, "ωB97M-V in C-PCM": -166.4}], "agreement": {"margin": 4.0, "all methods": {"on_each_member's_sign": {"agree": 4, "disagree": 1, "too_close_to_tell": 1}, "on_each_pair's_order": {"agree": 13, "disagree": 1, "too_close_to_tell": 1}}, "PBE0-D3(BJ) against ωB97M-V": {"on_each_member's_sign": {"agree": 4, "disagree": 0, "too_close_to_tell": 2}, "on_each_pair's_order": {"agree": 14, "disagree": 0, "too_close_to_tell": 1}, "mean_difference": 12.5, "mean_absolute_difference_as_percent_of_the_mean_size": 25.0, "mean_absolute_difference_in_changes_between_members_as_percent_of_their_mean_size": 25.6}, "r²SCAN-D4 against ωB97M-V": {"on_each_member's_sign": {"agree": 4, "disagree": 0, "too_close_to_tell": 2}, "on_each_pair's_order": {"agree": 14, "disagree": 0, "too_close_to_tell": 1}, "mean_difference": -2.72, "mean_absolute_difference_as_percent_of_the_mean_size": 12.6, "mean_absolute_difference_in_changes_between_members_as_percent_of_their_mean_size": 12.2}, "LC-ωPBE-D3(BJ) against ωB97M-V": {"on_each_member's_sign": {"agree": 4, "disagree": 0, "too_close_to_tell": 2}, "on_each_pair's_order": {"agree": 14, "disagree": 0, "too_close_to_tell": 1}, "mean_difference": 7.73, "mean_absolute_difference_as_percent_of_the_mean_size": 13.7, "mean_absolute_difference_in_changes_between_members_as_percent_of_their_mean_size": 4.1}, "ωB97M-V in C-PCM against ωB97M-V": {"on_each_member's_sign": {"agree": 4, "disagree": 0, "too_close_to_tell": 2}, "on_each_pair's_order": {"agree": 13, "disagree": 1, "too_close_to_tell": 1}, "mean_difference": -27.2, "mean_absolute_difference_as_percent_of_the_mean_size": 48.1, "mean_absolute_difference_in_changes_between_members_as_percent_of_their_mean_size": 37.2}}}]}